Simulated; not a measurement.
{"material": "I4/m Ti₅Se₄(110) on Cmcm BaZnOS(010)", "family": "metals on semiconductors and insulators", "design": {"substrate": "BaZnOS", "film": "Ti5Se4", "fit": 1}, "method": "One abrupt interface between two stoichiometric slabs in vacuum, at 0 K, with the film strained to the substrate. Indices are on the axes of each space group's standard setting. Each crystal was relaxed beforehand in r²SCAN+rVV10 in VASP. The learned potential PET-MAD ranked its faces and endings, and with D3 chose the arrangement, and but for magnetic metals and some other magnets set the film's thinning and inner displacements and each slab's far face, which DFT holds as they are. r²SCAN+rVV10 in our DFT code (PAW, 480 eV, dipole correction) relaxed up to 6 Å on each side of the interface, and the same atoms of each slab alone, for up to three pairs of endings. The values are those of the pair with the highest work of separation less the cost of its two cuts, which is the potential's less what the bare slabs gain in DFT. Band edges are those of the unstrained bulk crystals in HSE06, plus any spin–orbit shift from r²SCAN in VASP, lined up by the atoms' potentials in each slab's middle, and followed to the interface along any field there.", "check_against_measurements": {"summary": "The barriers were compared with published measurements on 249 pairs, whatever face was measured and with a pair's two barriers related by its measured gap, and were 0.45 eV off for electrons and 0.53 for holes (root mean square), with the largest misses on wide gaps. Their differences between two substrates under one metal beat predicting none, though for electrons only narrowly without the gaps of over 5 eV, but those between two metals on one substrate didn't: they were 0.44 eV off against 0.38, though 70% of those measured at 0.2 eV or more had the right sign. The works were compared with those of 62 pairs, mostly from liquid drops on ceramics or glass and then raised by 28% (the median by which the solid metals' calculated surface energies exceed their liquids' measured surface tensions), and were 0.76 J/m² too high on average, most of all on nitrides, SiC and diamond, and their differences were worse than predicting none (1.04 against 0.54 J/m²). The dipole is unchecked. Where two metals' barriers were calculated to differ by 0.65 eV or more, the measured difference was typically a third of that, so a ranking of metals is the calculation's, and may not hold in real contacts. The 25 electron barriers that were calculated at 0.6 eV or less, with 1.5 eV or more for holes, were 0.5 eV too low on average. About a fifth of the library was added after this comparison: most of its magnets, ordered alloys and semimetals, every crystal of over 24 atoms, and those with Pr, Nd or a noble gas. Eleven electron barriers with those metals, seven of them Cr's, were then 0.77 eV off, or 0.43 without Cr on BN, which was 2.2 eV too low. Three more were stopped unfinished.", "properties": {"electron barrier": {"bar": "missed, with an error in a change of substrate of 0.63 eV, against a bar of 0.40 and 1.31 for predicting no change", "least_change_taken_as_resolved": "0.65 eV"}, "hole barrier": {"bar": "missed, with an error in a change of substrate of 0.80 eV, against a bar of 0.40 and 1.71 for predicting no change", "least_change_taken_as_resolved": "0.8 eV"}}, "failed": {"a barrier's change between two metals on one substrate": "an error of 0.44 eV, against a bar of 0.40 and 0.38 for predicting no change", "work of separation": "an error in a change of 1.04 J/m², against a bar of 0.45 and 0.54 for predicting no change"}}, "known_limit": "Against measurements of liquid metals on crystals with a gap, this method's works of separation did worse than predicting no change. They are those of ideal, clean faces, and can be many times the measured ones, above all on diamond, SiC and nitrides. Our DFT code often warns that a k-mesh, which is shifted off Γ, lacks the crystal's symmetry. For 107 bulk crystals with that warning, the HSE06 gaps were within 0.1 eV of VASP's. Its effect on the slabs is untested.", "warnings": ["Nothing tests how far the two crystals would react in time, or whether this interface could be grown. Other faces, endings or oxygen contents can give very different values."], "substrate": {"formula": "BaZnOS", "space_group": "Cmcm", "lattice_lengths_A": [3.932, 12.838, 6.094], "face": "(010)", "cells_in_the_ending": 1, "outer_planes_before_relaxing": "S, BaZn at 1.2 Å, O₂ at 2.5 Å", "on_the_relaxed_bare_face": "each element's outermost atom lies at a depth of 0.0 Å for S, 1.2 Å for Zn, 1.2 Å for Ba and 2.5 Å for O", "hse06_gap_eV": 3.38, "r2scan_rvv10_gap_without_spin_orbit_coupling_eV": 2.62, "spin_orbit_coupling_included": true, "bare_ionisation_energy_eV": 6.26, "bare_electron_affinity_eV": 2.88}, "film": {"formula": "Ti5Se4", "space_group": "I4/m", "lattice_lengths_A": [9.658, 9.658, 3.485], "face": "(110)", "cells_in_the_ending": 1, "outer_planes_before_relaxing": "TiSe, Se at 0.8 Å, Ti at 1.8 Å, Ti at 2.3 Å", "on_the_relaxed_bare_face": "each element's outermost atom lies at a depth of 0.0 Å for Se and 0.3 Å for Ti", "note": "The lattice lengths are the unstrained crystal's, and the bare levels the strained film's.", "bare_work_function_eV": 3.64}, "fit": "5 cells of Ti₅Se₄(110) on 5 of BaZnOS(010), with [1-11] along [10-1], in 119.8 Å² and 210 atoms; the film is strained by +3.5% and −2.7% in the plane and −0.2% along its normal", "values": {"electron_barrier_eV": 0.55, "hole_barrier_eV": 2.83, "work_of_separation_J_per_m2": 0.53, "shortest_distance_across_A": 2.55, "interface_dipole_eV": 0.21}, "standard_errors": {}, "definitions": {"electron_barrier_eV": "The substrate's conduction edge less the Fermi level.", "hole_barrier_eV": "The Fermi level less the substrate's valence edge.", "work_of_separation_J_per_m2": "The energy to part the interface into two relaxed slabs, with the film still strained.", "shortest_distance_across_A": "The shortest distance between an atom of the substrate and one of the film.", "interface_dipole_eV": "How far joining raises the film's levels against the substrate's, from where a common vacuum level puts them."}, "search": ["the learned potential PET-MAD, with D3's dispersion, relaxed 32 placings, and has a work of separation of 0.62 J/m² for this one", "BaZnOS ends, before relaxing and in one cell of its face, in S, BaZn at 1.2 Å, O₂ at 2.5 Å", "Ti₅Se₄ ends, before relaxing and in one cell of its face, in TiSe, Se at 0.8 Å, Ti at 1.8 Å, Ti at 2.3 Å"], "other_endings": [], "bonding": "shortest distance across 2.55 Å (Ti–S, the film's atom first); contacts within 1.17 times their covalent radii and 0.7 Å of both atoms' shortest: Ti–S 2.5 per nm² at 2.55–2.70 Å, Se–Ba 2.5 per nm² at 3.47–3.76 Å, Ti–Ba 1.7 per nm² at 4.25–4.28 Å", "structure": {"cell_A": [[3.932, 6.094, 0.0], [-15.728, 6.094, 0.0], [0.0, 0.0, 44.8]], "symbols": "S Ba Zn O O Zn Ba S S Ba Zn O O Zn Ba S S Ba Zn O O Zn Ba S S Ba Zn O O Zn Ba S S Ba Zn O O Zn Ba S S Ba Zn O O Zn Ba S S Ba Zn O O Zn Ba S S Ba Zn O O Zn Ba S S Ba Zn O O Zn Ba S S Ba Zn O O Zn Ba S S Ba Zn O O Zn Ba S S Ba Zn O O Zn Ba S S Ba Zn O O Zn Ba S S Ba Zn O O Zn Ba S S Ba Zn O O Zn Ba S Se Ti Se Ti Ti Ti Se Ti Se Se Ti Se Ti Ti Ti Se Ti Se Se Ti Se Ti Ti Ti Se Ti Se Se Ti Se Ti Ti Ti Se Ti Se Se Ti Se Ti Ti Ti Se Ti Se Se Ti Se Ti Ti Ti Se Ti Se Se Ti Se Ti Ti Ti Se Ti Se Se Ti Se Ti Ti Ti Se Ti Se Se Ti Se Ti Ti Ti Se Ti Se Se Ti Se Ti Ti Ti Se Ti Se", "substrate_atoms": 120, "positions_from_the_learned_potential_A": [[-9.83, 7.62, 6.71], [-9.83, 10.66, 7.88], [-11.8, 7.62, 7.88], [-11.8, 9.17, 9.17], [-11.8, 6.06, 9.16], [-7.86, 10.66, 10.46], [-9.83, 7.62, 10.51], [-9.83, 10.67, 11.65], [-11.8, 7.62, 13.11], [-11.8, 10.67, 14.22], [-9.83, 7.62, 14.33], [-9.83, 9.14, 15.59], [-9.83, 6.09, 15.59], [-9.83, 10.67, 16.85], [-7.86, 7.62, 16.96], [-11.8, 10.67, 18.07], [-9.82, 7.61, 19.48], [-9.82, 10.65, 20.59], [-11.77, 7.61, 20.71], [-11.71, 9.09, 22.01], [-11.8, 6.12, 22.01], [-11.76, 4.58, 23.25], [-9.83, 7.61, 23.38], [-9.81, 10.73, 24.45], [-5.9, 7.62, 6.71], [-9.83, 4.57, 7.88], [-7.87, 7.62, 7.88], [-7.87, 9.17, 9.17], [-7.87, 6.06, 9.16], [-7.86, 4.57, 10.46], [-5.89, 7.62, 10.51], [-9.83, 4.57, 11.65], [-7.86, 7.62, 13.11], [-11.8, 4.57, 14.22], [-5.9, 7.62, 14.33], [-5.9, 9.14, 15.59], [-5.9, 6.09, 15.59], [-9.83, 4.57, 16.85], [-3.93, 7.62, 16.96], [-11.8, 4.57, 18.07], [-5.84, 7.65, 19.63], [-9.82, 4.62, 20.6], [-7.88, 7.63, 20.72], [-7.93, 9.12, 22.03], [-7.91, 6.12, 21.98], [-7.86, 4.64, 23.29], [-5.86, 7.76, 23.22], [-9.83, 4.54, 24.44], [-1.97, 7.62, 6.71], [-5.9, 4.57, 7.88], [-3.93, 7.62, 7.88], [-7.87, 3.07, 9.17], [-3.93, 6.06, 9.16], [-3.93, 4.57, 10.46], [-1.96, 7.62, 10.51], [-5.9, 4.57, 11.65], [-3.93, 7.62, 13.11], [-7.86, 4.57, 14.22], [-1.97, 7.62, 14.33], [-5.9, 3.05, 15.59], [-1.97, 6.09, 15.59], [-5.9, 4.57, 16.85], [-0.0, 7.62, 16.96], [-7.86, 4.57, 18.07], [-1.96, 7.65, 19.46], [-5.88, 4.58, 20.65], [-3.82, 7.63, 20.78], [-7.69, 3.03, 22.12], [-3.73, 6.13, 22.05], [-3.87, 4.58, 23.27], [-1.93, 7.64, 23.54], [-5.81, 4.95, 24.38], [-13.76, 7.62, 6.71], [1.97, 4.57, 7.88], [-0.0, 1.52, 7.88], [-0.0, 3.07, 9.17], [-11.8, 12.15, 9.16], [-11.8, 10.66, 10.46], [-13.76, 7.62, 10.51], [1.97, 4.57, 11.65], [0.0, 1.52, 13.11], [0.0, 4.57, 14.22], [-13.76, 7.62, 14.33], [-13.76, 9.14, 15.59], [-13.76, 6.09, 15.59], [1.97, 4.57, 16.85], [-11.8, 7.62, 16.96], [0.0, 4.57, 18.07], [-13.76, 7.63, 19.53], [1.94, 4.54, 20.63], [-0.03, 1.5, 20.7], [-0.11, 3.0, 21.97], [-15.68, 6.1, 22.0], [-11.79, 10.64, 23.23], [-13.76, 7.61, 23.28], [1.9, 4.48, 24.22], [-1.97, 1.52, 6.71], [-1.96, 4.57, 7.88], [-0.0, 7.62, 7.88], [-3.94, 3.07, 9.17], [-0.0, 6.06, 9.16], [-0.0, 4.57, 10.46], [-1.96, 1.53, 10.51], [-1.97, 4.57, 11.65], [-3.93, 1.52, 13.11], [-3.93, 4.57, 14.22], [-1.97, 1.52, 14.33], [-1.97, 3.05, 15.59], [1.97, 6.09, 15.59], [-1.97, 4.57, 16.85], [-0.0, 1.52, 16.96], [-3.93, 4.57, 18.07], [-2.03, 1.46, 19.57], [-1.98, 4.57, 20.58], [-0.08, 7.61, 20.77], [-4.02, 3.0, 22.08], [-0.19, 6.12, 22.1], [-0.12, 4.5, 23.25], [-2.01, 1.41, 23.29], [-2.02, 4.31, 24.59], [-2.06, 3.92, 38.09], [-2.25, 1.38, 37.78], [1.5, 4.95, 37.34], [-0.25, 3.3, 36.34], [-3.11, 2.9, 35.81], [0.32, 6.16, 35.39], [-1.44, 4.51, 34.39], [-1.61, 1.99, 33.66], [2.09, 5.51, 33.62], [-0.88, 2.71, 31.3], [2.82, 6.23, 31.27], [0.3, 6.15, 30.54], [-1.49, 4.5, 29.51], [-1.98, 1.69, 29.07], [1.49, 4.97, 28.6], [-0.26, 3.29, 27.58], [-2.76, 3.27, 26.88], [0.93, 6.79, 26.76], [-4.42, 6.35, 38.09], [-4.61, 3.81, 37.78], [-0.86, 7.38, 37.34], [-2.6, 5.74, 36.34], [-5.47, 5.34, 35.81], [-5.97, 2.51, 35.39], [-3.8, 6.95, 34.39], [-3.97, 4.43, 33.66], [-4.2, 1.85, 33.62], [-3.25, 5.13, 31.29], [-3.48, 2.56, 31.25], [-6.0, 2.48, 30.52], [-3.85, 6.92, 29.52], [-4.33, 4.08, 29.05], [-0.89, 7.33, 28.61], [-2.71, 5.72, 27.59], [-5.26, 5.55, 26.88], [-5.37, 2.97, 26.86], [-6.78, 8.79, 38.09], [-6.97, 6.25, 37.78], [-7.15, 3.73, 37.34], [-4.96, 8.18, 36.34], [-7.83, 7.78, 35.81], [-8.33, 4.94, 35.39], [-6.16, 9.38, 34.39], [-6.33, 6.87, 33.66], [-6.56, 4.29, 33.62], [-5.61, 7.56, 31.3], [-5.84, 4.98, 31.26], [-8.36, 4.89, 30.54], [-6.19, 9.31, 29.5], [-6.67, 6.51, 29.09], [-7.19, 3.68, 28.58], [-5.02, 8.08, 27.51], [-7.55, 8.05, 27.13], [-7.81, 5.51, 26.91], [-13.07, 5.13, 38.09], [-9.33, 8.69, 37.78], [-9.51, 6.17, 37.34], [-11.25, 4.52, 36.34], [-10.19, 10.21, 35.81], [-10.69, 7.38, 35.39], [-12.45, 5.73, 34.39], [-8.69, 9.31, 33.66], [-8.92, 6.72, 33.62], [-7.96, 10.0, 31.3], [-8.19, 7.42, 31.27], [-10.73, 7.36, 30.57], [-12.49, 5.71, 29.54], [-9.05, 8.95, 29.09], [-9.56, 6.14, 28.64], [-11.32, 4.49, 27.6], [-9.89, 10.51, 26.95], [-10.12, 7.92, 26.83], [0.3, 1.48, 38.09], [-11.69, 11.13, 37.78], [-11.87, 8.6, 37.34], [-13.61, 6.96, 36.34], [-0.75, 0.46, 35.81], [-13.05, 9.82, 35.39], [0.92, 2.07, 34.39], [-11.05, 11.74, 33.66], [-11.28, 9.16, 33.62], [-14.24, 6.37, 31.33], [-10.55, 9.88, 31.27], [-13.08, 9.81, 30.54], [0.89, 2.04, 29.53], [-11.37, 11.42, 29.14], [-11.9, 8.57, 28.63], [-13.64, 6.93, 27.56], [-0.45, 0.74, 27.17], [-12.43, 10.4, 26.95]], "relaxed_positions_A": [[-9.83, 7.62, 6.71], [-9.83, 10.66, 7.88], [-11.8, 7.62, 7.88], [-11.8, 9.17, 9.17], [-11.8, 6.06, 9.16], [-7.86, 10.66, 10.46], [-9.83, 7.62, 10.51], [-9.83, 10.67, 11.65], [-11.8, 7.62, 13.11], [-11.8, 10.67, 14.22], [-9.83, 7.62, 14.33], [-9.83, 9.14, 15.59], [-9.83, 6.09, 15.59], [-9.83, 10.67, 16.85], [-7.86, 7.62, 16.96], [-11.8, 10.67, 18.07], [-9.83, 7.61, 19.47], [-9.82, 10.65, 20.62], [-11.77, 7.61, 20.72], [-11.71, 9.09, 22.01], [-11.8, 6.12, 22.01], [-11.76, 4.57, 23.26], [-9.81, 7.6, 23.39], [-9.81, 10.71, 24.44], [-5.9, 7.62, 6.71], [-9.83, 4.57, 7.88], [-7.87, 7.62, 7.88], [-7.87, 9.17, 9.17], [-7.87, 6.06, 9.16], [-7.86, 4.57, 10.46], [-5.89, 7.62, 10.51], [-9.83, 4.57, 11.65], [-7.86, 7.62, 13.11], [-11.8, 4.57, 14.22], [-5.9, 7.62, 14.33], [-5.9, 9.14, 15.59], [-5.9, 6.09, 15.59], [-9.83, 4.57, 16.85], [-3.93, 7.62, 16.96], [-11.8, 4.57, 18.07], [-5.85, 7.64, 19.6], [-9.82, 4.61, 20.63], [-7.89, 7.63, 20.7], [-7.92, 9.12, 21.99], [-7.91, 6.12, 21.96], [-7.86, 4.63, 23.3], [-5.87, 7.73, 23.22], [-9.83, 4.52, 24.43], [-1.97, 7.62, 6.71], [-5.9, 4.57, 7.88], [-3.93, 7.62, 7.88], [-7.87, 3.07, 9.17], [-3.93, 6.06, 9.16], [-3.93, 4.57, 10.46], [-1.96, 7.62, 10.51], [-5.9, 4.57, 11.65], [-3.93, 7.62, 13.11], [-7.86, 4.57, 14.22], [-1.97, 7.62, 14.33], [-5.9, 3.05, 15.59], [-1.97, 6.09, 15.59], [-5.9, 4.57, 16.85], [0.0, 7.62, 16.96], [-7.86, 4.57, 18.07], [-1.96, 7.65, 19.45], [-5.88, 4.58, 20.68], [-3.82, 7.63, 20.77], [-7.71, 3.03, 22.09], [-3.76, 6.13, 22.03], [-3.87, 4.58, 23.27], [-1.94, 7.64, 23.55], [-5.82, 4.9, 24.37], [-13.76, 7.62, 6.71], [1.97, 4.57, 7.88], [-0.0, 1.52, 7.88], [-0.0, 3.07, 9.17], [-11.8, 12.15, 9.16], [-11.8, 10.66, 10.46], [-13.76, 7.62, 10.51], [1.97, 4.57, 11.65], [0.0, 1.52, 13.11], [0.0, 4.57, 14.22], [-13.76, 7.62, 14.33], [-13.76, 9.14, 15.59], [-13.76, 6.09, 15.59], [1.97, 4.57, 16.85], [-11.8, 7.62, 16.96], [0.0, 4.57, 18.07], [-13.75, 7.63, 19.52], [1.94, 4.53, 20.67], [-0.01, 1.5, 20.69], [-0.08, 3.01, 21.95], [-15.66, 6.11, 21.99], [-11.78, 10.65, 23.24], [-13.77, 7.61, 23.32], [1.92, 4.51, 24.21], [-1.97, 1.52, 6.71], [-1.96, 4.57, 7.88], [-0.0, 7.62, 7.88], [-3.94, 3.07, 9.17], [-0.0, 6.06, 9.16], [-0.0, 4.57, 10.46], [-1.96, 1.53, 10.51], [-1.97, 4.57, 11.65], [-3.93, 1.52, 13.11], [-3.93, 4.57, 14.22], [-1.97, 1.52, 14.33], [-1.97, 3.05, 15.59], [1.97, 6.09, 15.59], [-1.97, 4.57, 16.85], [0.0, 1.52, 16.96], [-3.93, 4.57, 18.07], [-2.02, 1.46, 19.56], [-1.98, 4.58, 20.6], [-0.08, 7.61, 20.76], [-4.0, 3.01, 22.05], [-0.19, 6.13, 22.08], [-0.12, 4.5, 23.26], [-2.0, 1.44, 23.28], [-2.01, 4.34, 24.57], [-2.04, 3.94, 38.12], [-2.24, 1.4, 37.81], [1.52, 4.97, 37.37], [-0.23, 3.32, 36.37], [-3.1, 2.92, 35.84], [0.33, 6.18, 35.42], [-1.43, 4.53, 34.42], [-1.6, 2.01, 33.69], [2.1, 5.53, 33.65], [-0.89, 2.72, 31.3], [2.82, 6.24, 31.23], [0.3, 6.15, 30.55], [-1.47, 4.52, 29.49], [-1.98, 1.69, 29.07], [1.44, 4.92, 28.61], [-0.27, 3.26, 27.59], [-2.75, 3.23, 26.91], [0.9, 6.76, 26.81], [-4.4, 6.37, 38.12], [-4.6, 3.83, 37.81], [-0.84, 7.4, 37.37], [-2.59, 5.76, 36.37], [-5.46, 5.36, 35.84], [-5.96, 2.53, 35.42], [-3.79, 6.97, 34.42], [-3.96, 4.45, 33.69], [-4.19, 1.87, 33.65], [-3.24, 5.13, 31.29], [-3.48, 2.56, 31.2], [-6.01, 2.49, 30.53], [-3.82, 6.94, 29.54], [-4.33, 4.08, 29.04], [-0.93, 7.3, 28.62], [-2.74, 5.72, 27.58], [-5.28, 5.58, 26.92], [-5.36, 2.97, 26.85], [-6.76, 8.81, 38.12], [-6.96, 6.27, 37.81], [-7.13, 3.75, 37.37], [-4.95, 8.2, 36.37], [-7.82, 7.8, 35.84], [-8.32, 4.96, 35.42], [-6.15, 9.4, 34.42], [-6.32, 6.89, 33.69], [-6.55, 4.31, 33.65], [-5.6, 7.58, 31.31], [-5.83, 5.0, 31.2], [-8.35, 4.91, 30.54], [-6.17, 9.36, 29.52], [-6.68, 6.52, 29.09], [-7.22, 3.65, 28.57], [-5.02, 8.09, 27.55], [-7.56, 8.05, 27.14], [-7.83, 5.52, 26.93], [-13.05, 5.15, 38.12], [-9.32, 8.71, 37.81], [-9.49, 6.19, 37.37], [-11.24, 4.54, 36.37], [-10.18, 10.23, 35.84], [-10.68, 7.4, 35.42], [-12.44, 5.75, 34.42], [-8.68, 9.33, 33.69], [-8.91, 6.74, 33.65], [-7.95, 10.01, 31.3], [-8.2, 7.42, 31.22], [-10.72, 7.37, 30.57], [-12.46, 5.73, 29.55], [-9.06, 8.96, 29.09], [-9.6, 6.11, 28.64], [-11.34, 4.48, 27.61], [-9.91, 10.51, 26.99], [-10.13, 7.9, 26.84], [0.31, 1.5, 38.12], [-11.68, 11.15, 37.81], [-11.85, 8.62, 37.37], [-13.6, 6.98, 36.37], [-0.74, 0.48, 35.84], [-13.04, 9.84, 35.42], [0.93, 2.09, 34.42], [-11.04, 11.76, 33.69], [-11.27, 9.18, 33.65], [-14.24, 6.38, 31.33], [-10.54, 9.89, 31.22], [-13.07, 9.82, 30.56], [0.92, 2.08, 29.55], [-11.38, 11.43, 29.13], [-11.93, 8.54, 28.63], [-13.66, 6.93, 27.59], [-0.47, 0.74, 27.17], [-12.44, 10.39, 26.97]], "largest_force_eV_per_A": 0.078}, "run_times": ["structure search with the learned potential PET-MAD and D3 (210 atoms): 333 s on 16 vCPUs (AMD EPYC).", "r²SCAN+rVV10 potentials and edges of a bulk crystal in our DFT code (8 atoms): 7 s on 16 vCPUs (Intel Xeon).", "HSE06 band edges of a bulk crystal in our DFT code (8 atoms): 10 s on 16 vCPUs (AMD EPYC).", "r²SCAN+rVV10 relaxation of a slab in our DFT code, 3 runs (90 to 210 atoms): 107 to 636 s each on 16 vCPUs (AMD EPYC).", "r²SCAN+rVV10 single point of a slab in our DFT code (210 atoms): 259 s on 60 vCPUs (Intel Xeon).", "r²SCAN+rVV10 single point of a slab in our DFT code, 2 runs (90 to 120 atoms): 94 to 177 s each on 16 vCPUs (AMD EPYC)."]}